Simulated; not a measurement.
{"subject": "Diffusion of Ga along the coincidence interface of Ru(0001) with Ti-terminated TiN(111)", "series": ["Solutes and the host's own atoms diffusing along the coincidence interface of Ru(0001) with Ti-terminated TiN(111), in which the moving element changes", "Diffusion of Ga along interfaces of Ru (hcp), in which the liner or cap changes"], "method": "Plane-wave PAW r²SCAN, at a cutoff of 510 eV, with no spin–orbit coupling, zero-point energy, tunnelling or entropy. The periodic cell has 187 sites and one defect, 10.8 Å from its images. Its size is fixed, as are the atoms at its second interface, 12.9 Å away through the Ru and 9.5 Å on the other side. The perfect crystal's cell has 96 sites, and meshes that are about as dense. A learned potential proposed the defect's forms and the hops between them, some of several atoms at once, from 4.5 Å into the Ru, where heights are negative, to 1.0 Å beyond the interface. The guest wasn't tried on the sites of the TiN or inside that, where it may lie lower. An optimiser of ours then relaxed on r²SCAN's forces the forms that might be lowest, and the forms and saddles of the lowest routes, aiming at 0.03 eV/Å, on 4 k-points and with a Gaussian smearing of 0.25 eV. Those runs had no spin. It passed by those of the host's hops that the potential, corrected by the case's DFT results, put about 0.3 eV or more under their route's top. Hops in which atoms pass from site to site in a ring round the cell were left out. Each relaxed hop was traced from end to end, in steps that move no atom by more than about 1 Å, so a short one may have no points but its ends and its top. No frequencies were calculated. Each energy is a single point on 25 k-points, with a search for lower electronic states, extrapolated from a smearing of 0.15 eV. There the program solves a few k-points and interpolates to the rest, and the search's trials take a coarser mesh. The other methods are such single points on r²SCAN's deciding structures, on 25 k-points, scaled to their own volume of Ru: PBEsol (480 eV, lengths × 0.9954) and RPBE (480 eV, lengths × 1.0116). Lengths, charges and moments are r²SCAN's. A route is a chain of hops that carries Ga on without end, at least partly along the named direction, and its migration barrier is its highest point over that defect's lowest form. A guest and its vacancy or extra atom travel together, within about half the cell's width, so routes on which they part are left out. Each activation energy counts from the lowest state in its own cell, so where the interface binds the mover it can have a higher one than the crystal and still carry more. An activation energy adds the cost of forming that defect from the lowest state of Ga in the same cell, with the host's atoms taken from or given to the perfect crystal.", "known_errors": "In random cases without a gap, a second search, twice as hard and on another potential, changed the easiest direction's value by 0.03 eV on average (2% of the mean value), and by over 0.1 eV in 4 of 32, and the other direction's by 0.02 eV on average (1% of the mean value), and by over 0.1 eV in 3 of 32. In tests, mostly of metals' grain boundaries, a new search in a cell of about twice the area changed the easiest direction's value by 0.15 eV on average (8% of the mean value), and by over 0.1 eV in 7 of 12, and the other direction's by 0.13 eV on average (6% of the mean value), and by over 0.1 eV in 3 of 11. One ordered boundary or interface at 0 K isn't a real one, which is more disordered and has many routes.", "lab_check": "This sort missed its lab check, of activation energies along wires' interfaces. Differences between liners or caps were off by 0.39 eV, or 128% of their measured size. Real liners and caps are often amorphous, and ours are crystals.", "clean_interface": {"method": "r²SCAN", "surface_cells_of_wire_and_partner": [16, 13], "angle_between_their_shortest_lattice_vectors_deg": 13.9, "wire_strain_percent": 0, "partner_principal_strains_percent": [0.3, 0.3], "wire_thickness_A": 12.9, "partner_thickness_A": 9.5, "wire_atoms_in_a_full_layer": 16, "wire_atoms_added_at_the_interface": 0, "wires_outer_layers": [{"atoms": 16, "spacing_from_the_partners_first_layer_A": 2.24}], "pairs_across_the_interface": {"Ru-N": {"shortest_A": 3.45}, "Ru-Ti": {"shortest_A": 2.41, "within_3.67_A": {"pairs_per_nm2": 53.3, "mean_A": 2.99}}}, "work_of_separation_J_m2": 5.19, "work_of_parting_one_layer_within_the_wire_J_m2": 4.95, "found_by": "learned potentials' searches over translations and the number of the wire's atoms, with the lowest forms relaxed in r²SCAN. The orientation and termination were chosen, and the interface was kept sharp."}, "in_the_perfect_crystal": [{"defect": "Ga on a site", "searched": {"PET-MAD": {"starts": 5, "forms": 1}, "r²SCAN": {"forms": 1}}, "forms": [{"form": "A", "Ga": {"neighbours_A": {"Ru": [2.67, 2.67, 2.67, 2.67, 2.67, 2.67, 2.73, 2.73, 2.73, 2.73, 2.73, 2.73]}, "next_atom_beyond_those_A": 3.78, "Voronoi_volume_A3": 13.9, "from_the_nearest_Ru_site_A": 0.0, "Bader_charge_e": 0.44}, "over_the_lowest_form_eV": {"r²SCAN": 0.0}}], "lowest_form_over_the_lowest_state_of_Ga_here_eV": {"r²SCAN": 0.0, "PBEsol": 0.0, "RPBE": 0.0}}, {"defect": "Ga in place of Ru, with one Ru vacancy", "searched": {"PET-MAD": {"starts": 40, "forms": 10, "paths": 31}, "r²SCAN": {"forms": 4, "paths": 2, "further_tops_looked_at": 3}}, "forms": [{"form": "A", "Ga": {"neighbours_A": {"Ru": [2.63, 2.63, 2.66, 2.67, 2.7, 2.71, 2.72, 2.73, 2.73, 2.77, 2.77]}, "next_atom_beyond_those_A": 3.73, "Voronoi_volume_A3": 15.1, "from_the_nearest_Ru_site_A": 0.08, "Bader_charge_e": 0.41}, "emptiest_Ru_site_before_it_was_emptied": {"neighbours_A": {"Ru": [2.64, 2.64, 2.64, 2.64, 2.64, 2.64, 2.7, 2.7, 2.7, 2.7, 2.7, 2.7]}, "next_atom_beyond_those_A": 3.78, "Voronoi_volume_A3": 13.5}, "nearest_atom_to_that_site_now_A": 2.56, "Ga_to_that_A": 2.56, "over_the_lowest_form_eV": {"r²SCAN": 0.0}}, {"form": "B", "Ga": {"neighbours_A": {"Ru": [2.64, 2.65, 2.66, 2.66, 2.68, 2.69, 2.69, 2.72, 2.74, 2.76, 2.81]}, "next_atom_beyond_those_A": 3.73, "Voronoi_volume_A3": 15.0, "from_the_nearest_Ru_site_A": 0.06, "Bader_charge_e": 0.39}, "emptiest_Ru_site_before_it_was_emptied": {"neighbours_A": {"Ru": [2.64, 2.64, 2.64, 2.64, 2.64, 2.64, 2.7, 2.7, 2.7, 2.7, 2.7, 2.7]}, "next_atom_beyond_those_A": 3.78, "Voronoi_volume_A3": 13.5}, "nearest_atom_to_that_site_now_A": 2.61, "Ga_to_that_A": 2.65, "over_the_lowest_form_eV": {"r²SCAN": 0.08}}], "lowest_form_over_the_lowest_state_of_Ga_here_eV": {"r²SCAN": 2.5, "PBEsol": 2.7, "RPBE": 2.34}, "main_hops": [{"hop": 1, "between_forms": ["A", "A"], "atoms_that_move_A": [["Ga", 2.48]], "Ga_at_the_top": {"neighbours_A": {"Ru": [2.43, 2.43, 2.43, 2.43]}, "next_atom_beyond_those_A": 2.99, "Voronoi_volume_A3": 17.3, "Bader_charge_e": 0.51}, "top_over_its_two_ends_eV": {"r²SCAN": [0.76, 0.76]}, "top_over_the_lowest_form_eV": {"r²SCAN": 0.76}}, {"hop": 2, "between_forms": ["A", "B"], "atoms_that_move_A": [["Ru", 2.64]], "Ru_at_the_top": {"neighbours_A": {"Ru": [2.43, 2.45, 2.47], "Ga": [2.49]}, "next_atom_beyond_those_A": 2.93, "Voronoi_volume_A3": 17.3, "Bader_charge_e": -0.02}, "top_over_its_two_ends_eV": {"r²SCAN": [2.16, 2.09]}, "top_over_the_lowest_form_eV": {"r²SCAN": 2.16}}], "lowest_route_in_any_direction": {"hops_in_a_repeat": 6, "repeat_A": 4.26, "highest_hop": 2, "migration_barrier_eV": {"r²SCAN": 2.16, "PBEsol": 2.24, "RPBE": 2.02}}}, {"defect": "Ga as an interstitial, or on a site beside an interstitial Ru atom", "not_calculated": "The learned potential put this defect's forms, and any routes that it found, over 1 eV above another's."}], "at_the_interface": [{"defect": "Ga on a site", "searched": {"PET-MAD": {"starts": 28, "forms": 12}, "r²SCAN": {"forms": 6}}, "forms": [{"form": "A", "Ga": {"height_A": -1.11, "neighbours_A": {"Ru": [2.64, 2.67, 2.67, 2.71, 2.72, 2.75, 2.76, 2.77, 2.85], "Ti": [2.75, 2.75, 3.01]}, "next_atom_beyond_those_A": 3.67, "Voronoi_volume_A3": 14.7, "from_the_nearest_Ru_site_A": 0.05, "Bader_charge_e": -0.03}, "over_the_lowest_form_eV": {"r²SCAN": 0.0}}, {"form": "B", "Ga": {"height_A": -1.17, "neighbours_A": {"Ru": [2.59, 2.63, 2.66, 2.67, 2.69, 2.72, 2.74, 2.8, 2.82], "Ti": [2.67, 2.89]}, "next_atom_beyond_those_A": 3.28, "Voronoi_volume_A3": 14.6, "from_the_nearest_Ru_site_A": 0.11, "Bader_charge_e": 0.05}, "over_the_lowest_form_eV": {"r²SCAN": 0.07}}, {"form": "C", "Ga": {"height_A": -1.17, "neighbours_A": {"Ru": [2.61, 2.62, 2.65, 2.68, 2.69, 2.69, 2.78, 2.8, 2.83], "Ti": [2.66, 2.92]}, "next_atom_beyond_those_A": 3.31, "Voronoi_volume_A3": 14.7, "from_the_nearest_Ru_site_A": 0.06, "Bader_charge_e": 0.06}, "over_the_lowest_form_eV": {"r²SCAN": 0.1}}], "lowest_form_over_the_lowest_state_of_Ga_here_eV": {"r²SCAN": 0.0, "PBEsol": 0.0, "RPBE": 0.0}}, {"defect": "Ga in place of Ru, with one Ru vacancy", "searched": {"PET-MAD": {"starts": 292, "forms": 260, "paths": 409}, "r²SCAN": {"forms": 16, "paths": 8, "further_tops_looked_at": 3}}, "forms": [{"form": "A", "Ga": {"height_A": -1.29, "neighbours_A": {"Ru": [2.51, 2.61, 2.61, 2.63, 2.65, 2.7, 2.8, 2.95], "Ti": [2.55]}, "next_atom_beyond_those_A": 3.33, "Voronoi_volume_A3": 15.5, "from_the_nearest_Ru_site_A": 0.16, "Bader_charge_e": 0.01}, "emptiest_Ru_site_before_it_was_emptied": {"height_A": -1.21, "neighbours_A": {"Ti": [2.41], "Ru": [2.59, 2.59, 2.63, 2.67, 2.67, 2.68, 2.68, 2.69, 2.75]}, "next_atom_beyond_those_A": 3.48, "Voronoi_volume_A3": 14.1}, "nearest_atom_to_that_site_now_A": 2.2, "Ga_to_that_A": 2.59, "over_the_lowest_form_eV": {"r²SCAN": 0.0}}, {"form": "B", "Ga": {"height_A": -1.14, "neighbours_A": {"Ru": [2.57, 2.62, 2.66, 2.67, 2.7, 2.77, 2.92, 2.94], "Ti": [2.62, 2.88]}, "next_atom_beyond_those_A": 3.37, "Voronoi_volume_A3": 16.0, "from_the_nearest_Ru_site_A": 0.19, "Bader_charge_e": -0.05}, "emptiest_Ru_site_before_it_was_emptied": {"height_A": -1.21, "neighbours_A": {"Ti": [2.41], "Ru": [2.59, 2.59, 2.63, 2.67, 2.67, 2.68, 2.68, 2.69, 2.75]}, "next_atom_beyond_those_A": 3.48, "Voronoi_volume_A3": 14.1}, "nearest_atom_to_that_site_now_A": 2.18, "Ga_to_that_A": 2.48, "over_the_lowest_form_eV": {"r²SCAN": 0.0}}, {"form": "C", "Ga": {"height_A": -1.17, "neighbours_A": {"Ru": [2.6, 2.62, 2.63, 2.64, 2.68, 2.68, 2.85, 2.89], "Ti": [2.63, 2.94, 3.2]}, "next_atom_beyond_those_A": 3.47, "Voronoi_volume_A3": 15.4, "from_the_nearest_Ru_site_A": 0.06, "Bader_charge_e": -0.03}, "emptiest_Ru_site_before_it_was_emptied": {"height_A": -1.21, "neighbours_A": {"Ti": [2.41], "Ru": [2.59, 2.59, 2.63, 2.67, 2.67, 2.68, 2.68, 2.69, 2.75]}, "next_atom_beyond_those_A": 3.48, "Voronoi_volume_A3": 14.1}, "nearest_atom_to_that_site_now_A": 2.19, "Ga_to_that_A": 2.75, "over_the_lowest_form_eV": {"r²SCAN": 0.05}}, {"form": "D", "Ga": {"height_A": -1.12, "neighbours_A": {"Ru": [2.63, 2.64, 2.65, 2.65, 2.66, 2.66, 2.76, 2.82, 2.84], "Ti": [2.79, 2.86, 2.88]}, "next_atom_beyond_those_A": 3.43, "Voronoi_volume_A3": 14.4, "from_the_nearest_Ru_site_A": 0.07, "Bader_charge_e": 0.04}, "emptiest_Ru_site_before_it_was_emptied": {"height_A": -1.21, "neighbours_A": {"Ti": [2.41], "Ru": [2.59, 2.59, 2.63, 2.67, 2.67, 2.68, 2.68, 2.69, 2.75]}, "next_atom_beyond_those_A": 3.48, "Voronoi_volume_A3": 14.1}, "nearest_atom_to_that_site_now_A": 2.18, "Ga_to_that_A": 4.75, "over_the_lowest_form_eV": {"r²SCAN": 0.22}}, {"form": "E", "Ga": {"height_A": -1.13, "neighbours_A": {"Ru": [2.61, 2.63, 2.64, 2.64, 2.65, 2.69, 2.78, 2.84], "Ti": [2.81, 2.83, 2.83]}, "next_atom_beyond_those_A": 3.4, "Voronoi_volume_A3": 15.1, "from_the_nearest_Ru_site_A": 0.06, "Bader_charge_e": -0.05}, "emptiest_Ru_site_before_it_was_emptied": {"height_A": -1.1, "neighbours_A": {"Ti": [2.55, 2.86], "Ru": [2.64, 2.65, 2.65, 2.66, 2.67, 2.68, 2.73, 2.73, 2.79]}, "next_atom_beyond_those_A": 3.27, "Voronoi_volume_A3": 14.3}, "nearest_atom_to_that_site_now_A": 2.43, "Ga_to_that_A": 2.76, "over_the_lowest_form_eV": {"r²SCAN": 0.7}}, {"form": "F", "Ga": {"height_A": -1.11, "neighbours_A": {"Ru": [2.62, 2.64, 2.7, 2.7, 2.72, 2.72, 2.73, 2.98], "Ti": [2.78, 2.8, 2.92]}, "next_atom_beyond_those_A": 3.43, "Voronoi_volume_A3": 16.1, "from_the_nearest_Ru_site_A": 0.15, "Bader_charge_e": -0.04}, "emptiest_Ru_site_before_it_was_emptied": {"height_A": -1.11, "neighbours_A": {"Ti": [2.54, 2.89], "Ru": [2.63, 2.64, 2.64, 2.64, 2.66, 2.69, 2.73, 2.75, 2.8]}, "next_atom_beyond_those_A": 3.24, "Voronoi_volume_A3": 14.2}, "nearest_atom_to_that_site_now_A": 2.46, "Ga_to_that_A": 2.49, "over_the_lowest_form_eV": {"r²SCAN": 0.73}}, {"form": "G", "Ga": {"height_A": -1.17, "neighbours_A": {"Ru": [2.59, 2.61, 2.65, 2.67, 2.68, 2.68, 2.69, 2.89], "Ti": [2.65, 2.91]}, "next_atom_beyond_those_A": 3.22, "Voronoi_volume_A3": 15.2, "from_the_nearest_Ru_site_A": 0.14, "Bader_charge_e": -0.03}, "emptiest_Ru_site_before_it_was_emptied": {"height_A": -1.12, "neighbours_A": {"Ru": [2.64, 2.64, 2.64, 2.64, 2.64, 2.64, 2.73, 2.73, 2.73], "Ti": [2.83, 2.83, 2.83]}, "next_atom_beyond_those_A": 3.45, "Voronoi_volume_A3": 14.0}, "nearest_atom_to_that_site_now_A": 2.49, "Ga_to_that_A": 2.76, "over_the_lowest_form_eV": {"r²SCAN": 0.85}}], "lowest_form_over_the_lowest_state_of_Ga_here_eV": {"r²SCAN": 1.47, "PBEsol": 1.56, "RPBE": 1.36}, "main_hops": [{"hop": 1, "between_forms": ["E", "G"], "atoms_that_move_A": [["Ga", 2.79]], "Ga_at_the_top": {"height_A": -1.17, "neighbours_A": {"Ru": [2.38, 2.41, 2.44], "Ti": [2.53]}, "next_atom_beyond_those_A": 2.86, "Voronoi_volume_A3": 17.9, "Bader_charge_e": 0.09}, "top_over_its_two_ends_eV": {"r²SCAN": [1.24, 1.09]}, "top_over_the_lowest_form_eV": {"r²SCAN": 1.94}}, {"hop": 2, "between_forms": ["E", "F"], "atoms_that_move_A": [["Ru", 2.86]], "Ru_at_the_top": {"height_A": -0.92, "neighbours_A": {"Ti": [2.43, 2.63], "Ru": [2.49, 2.55], "Ga": [2.51]}, "next_atom_beyond_those_A": 3.03, "Voronoi_volume_A3": 17.5, "Bader_charge_e": -0.76}, "top_over_its_two_ends_eV": {"r²SCAN": [1.37, 1.34]}, "top_over_the_lowest_form_eV": {"r²SCAN": 2.07}}, {"hop": 3, "between_forms": ["F", "D"], "atoms_that_move_A": [["Ru", 2.78]], "Ru_at_the_top": {"height_A": -0.97, "neighbours_A": {"Ti": [2.37, 2.77, 2.98], "Ru": [2.44, 2.46, 2.52, 3.0]}, "next_atom_beyond_those_A": 3.05, "Voronoi_volume_A3": 16.9, "Bader_charge_e": -0.6}, "top_over_its_two_ends_eV": {"r²SCAN": [1.39, 1.9]}, "top_over_the_lowest_form_eV": {"r²SCAN": 2.12}}], "lowest_route_along_[2-1-10]": {"hops_in_a_repeat": 17, "repeat_A": {"[2-1-10]": 10.82, "[01-10]": 0.0}, "highest_hop": 3, "migration_barrier_eV": {"r²SCAN": 2.12, "PBEsol": 2.26, "RPBE": 2.01}}, "lowest_route_along_[01-10]": {"hops_in_a_repeat": 17, "repeat_A": {"[2-1-10]": 5.41, "[01-10]": 9.37}, "highest_hop": 3, "migration_barrier_eV": {"r²SCAN": 2.12, "PBEsol": 2.26, "RPBE": 2.01}}}, {"defect": "Ga as an interstitial, or on a site beside an interstitial Ru atom", "not_calculated": "The learned potential put this defect's forms, and any routes that it found, over 1 eV above another's."}], "result": {"in the perfect crystal": {"carried_in_r²SCAN_by": "Ga in place of Ru, with one Ru vacancy", "activation_energy_eV": {"r²SCAN": 4.66, "PBEsol": 4.94, "RPBE": 4.36}}, "along [2-1-10]": {"carried_in_r²SCAN_by": "Ga in place of Ru, with one Ru vacancy", "activation_energy_eV": {"r²SCAN": 3.59, "PBEsol": 3.83, "RPBE": 3.37}}, "along [01-10]": {"carried_in_r²SCAN_by": "Ga in place of Ru, with one Ru vacancy", "activation_energy_eV": {"r²SCAN": 3.59, "PBEsol": 3.83, "RPBE": 3.37}}, "easiest_top_over_the_lowest_state_in_the_perfect_crystal_eV": {"r²SCAN": 3.06, "PBEsol": 3.25, "RPBE": 2.87}, "easiest_direction_less_the_perfect_crystal_eV": {"r²SCAN": -1.07, "PBEsol": -1.11, "RPBE": -0.99}, "with_the_segregation_energy_counted": {"about": "That difference plus the segregation energy is the change in the activation energy of the flux of Ga, while it's dilute and in equilibrium with the perfect crystal. A strongly bound one soon fills its sites, and then gains less.", "easiest_direction_less_the_perfect_crystal_eV": {"r²SCAN": -1.6, "PBEsol": -1.68, "RPBE": -1.48}, "agreement": "The methods agree on the sign. In r²SCAN, PBEsol and RPBE that flux has a lower activation energy along the interface. They span 0.20 eV, or 12% of the largest."}, "log10_rates": {"about": "The common logarithm of (kT/h) exp(−E/kT), per second, with that activation energy as E. The prefactor is assumed, and entropies and correlation are left out, so it may be off by a few powers of ten.", "at_100_C": {"easiest direction": {"r²SCAN": -35.6, "PBEsol": -38.8, "RPBE": -32.6, "spread": 6.2}, "perfect crystal": {"r²SCAN": -50.0, "PBEsol": -53.8, "RPBE": -46.0, "spread": 7.8}}, "at_400_C": {"easiest direction": {"r²SCAN": -13.7, "PBEsol": -15.5, "RPBE": -12.1, "spread": 3.4}, "perfect crystal": {"r²SCAN": -21.7, "PBEsol": -23.8, "RPBE": -19.5, "spread": 4.3}}}}, "structures": {"of": "Ga in place of Ru, with one Ru vacancy, at the interface, relaxed in r²SCAN", "cell_A": [[10.8172, 0.0, 0.0], [-5.4086, 9.368, 0.0], [5.4086, -3.1227, 22.3658]], "interface_at_z_A": 11.18, "symbols": "N N N N N N N N N N N N N Ti Ti Ti Ti Ti Ti Ti Ti Ti Ti Ti Ti Ti Ru Ru Ru Ru Ru Ru Ru Ru Ru Ru Ru Ru Ru Ru Ru Ru Ti Ti Ti Ti Ti Ti Ti Ti Ti Ti Ti Ti Ti N N N N N N N N N N N N N Ti Ti Ti Ti Ti Ti Ti Ti Ti Ti Ti Ti Ti N N N N N N N N N N N N N Ti Ti Ti Ti Ti Ti Ti Ti Ti Ti Ti Ti Ti Ru Ru Ru Ru Ru Ru Ru Ru Ru Ru Ru Ru Ru Ru Ru Ru Ru Ru Ru Ru Ru Ru Ru Ru Ru Ru Ru Ru Ru Ru Ru Ru Ru Ru Ru Ru Ru Ru Ru Ru Ru Ru Ru Ru Ru Ru Ru Ru Ru Ru Ru Ru Ru Ru Ru Ru Ru Ru Ru Ru Ru Ru Ru Ru Ru Ru Ru Ru Ru Ru Ru Ru Ru Ru Ru Ru Ru Ru Ga", "lowest_form_A": [[9.99, 3.34, 18.35], [12.06, 1.21, 18.32], [2.09, 4.08, 18.36], [14.12, -0.96, 18.36], [4.12, 1.94, 18.35], [5.0, 4.84, 18.37], [0.02, 6.22, 18.4], [6.19, -0.24, 18.4], [7.04, 2.65, 18.37], [7.91, 5.51, 18.37], [8.33, -2.35, 18.4], [9.15, 0.51, 18.36], [11.24, -1.65, 18.35], [8.7, 2.21, 19.55], [10.82, 0.04, 19.5], [11.66, 2.86, 19.5], [12.87, -2.19, 19.55], [2.87, 0.72, 19.5], [3.78, 3.61, 19.55], [9.57, 5.0, 19.54], [4.91, -1.5, 19.53], [5.77, 1.47, 19.54], [6.65, 4.33, 19.54], [1.76, 5.74, 19.53], [7.88, -0.61, 19.53], [4.61, 6.52, 19.54], [1.18, 5.91, 21.86], [5.34, -1.08, 21.86], [3.97, 1.2, 21.75], [2.53, 3.52, 21.76], [3.86, 5.81, 21.76], [8.02, -1.2, 21.86], [6.76, 1.18, 21.76], [5.32, 3.51, 21.74], [6.6, 5.89, 21.74], [10.68, -1.15, 21.75], [9.41, 1.17, 21.76], [8.02, 3.59, 21.74], [9.32, 6.0, 21.76], [13.42, -1.06, 21.76], [12.06, 1.21, 21.77], [10.7, 3.58, 21.75], [7.54, 7.2, 12.29], [9.54, 5.04, 12.26], [5.03, -1.44, 12.33], [0.8, 2.92, 12.11], [1.66, 5.79, 12.31], [7.91, -0.75, 12.34], [3.02, 0.78, 12.32], [3.77, 3.67, 12.29], [4.61, 6.46, 12.29], [10.87, -0.09, 12.33], [5.87, 1.48, 12.29], [6.67, 4.33, 12.3], [8.72, 2.14, 12.28], [-1.62, 6.72, 13.48], [0.42, 4.54, 13.42], [1.26, 7.45, 13.51], [2.49, 2.44, 13.4], [3.33, 5.32, 13.49], [9.59, -1.21, 13.47], [4.62, 0.25, 13.49], [5.41, 3.14, 13.47], [6.28, 6.01, 13.47], [12.53, -0.47, 13.44], [7.48, 0.94, 13.5], [8.32, 3.82, 13.46], [10.43, 1.67, 13.38], [7.93, 5.52, 14.68], [10.01, 3.34, 14.62], [0.02, 6.23, 14.68], [12.08, 1.22, 14.61], [2.08, 4.08, 14.64], [2.93, 6.98, 14.68], [3.34, -0.96, 14.67], [4.18, 1.94, 14.67], [5.0, 4.83, 14.68], [11.25, -1.67, 14.67], [6.24, -0.24, 14.68], [7.07, 2.64, 14.68], [9.16, 0.49, 14.66], [9.58, 5.03, 15.91], [11.65, 2.89, 15.88], [1.67, 5.77, 15.92], [2.91, 0.73, 15.89], [3.74, 3.62, 15.9], [4.59, 6.5, 15.93], [5.0, -1.45, 15.93], [5.82, 1.45, 15.92], [6.66, 4.33, 15.92], [12.91, -2.16, 15.91], [7.91, -0.71, 15.93], [8.74, 2.16, 15.9], [10.83, 0.01, 15.89], [8.32, 3.83, 17.15], [10.4, 1.68, 17.15], [0.42, 4.56, 17.16], [12.49, -0.47, 17.15], [2.49, 2.42, 17.15], [3.33, 5.3, 17.16], [9.16, 6.72, 17.16], [4.57, 0.24, 17.17], [5.39, 3.14, 17.16], [6.26, 6.02, 17.16], [6.66, -1.92, 17.2], [7.48, 0.97, 17.16], [9.57, -1.19, 17.17], [10.67, 0.45, 1.6], [9.35, 2.78, 1.55], [8.0, 5.11, 1.53], [6.62, 7.46, 1.55], [2.58, 0.4, 1.59], [1.25, 2.78, 1.6], [-0.1, 5.11, 1.53], [-1.47, 7.43, 1.54], [5.26, 0.41, 1.54], [3.94, 2.77, 1.55], [2.6, 5.13, 1.54], [1.23, 7.46, 1.51], [7.96, 0.44, 1.53], [6.63, 2.77, 1.53], [5.28, 5.13, 1.53], [3.92, 7.48, 1.54], [9.31, -0.35, 3.65], [7.96, 2.0, 3.65], [6.62, 4.34, 3.65], [5.26, 6.68, 3.66], [1.21, -0.36, 3.68], [-0.14, 2.01, 3.67], [-1.48, 4.35, 3.66], [-2.84, 6.67, 3.65], [3.93, -0.37, 3.66], [2.58, 1.99, 3.68], [1.23, 4.36, 3.66], [-0.13, 6.68, 3.65], [6.62, -0.35, 3.65], [5.28, 1.99, 3.66], [3.93, 4.34, 3.67], [2.57, 6.68, 3.65], [7.96, 0.45, 5.81], [6.62, 2.78, 5.84], [5.26, 5.12, 5.84], [3.9, 7.45, 5.81], [10.66, 0.44, 5.8], [9.3, 2.8, 5.8], [7.96, 5.13, 5.83], [6.6, 7.45, 5.81], [2.56, 0.44, 5.8], [1.22, 2.79, 5.79], [-0.14, 5.13, 5.82], [-1.51, 7.46, 5.83], [5.26, 0.44, 5.84], [3.91, 2.77, 5.83], [2.56, 5.12, 5.84], [1.2, 7.47, 5.83], [9.3, -0.36, 7.89], [7.99, 2.01, 7.95], [6.61, 4.34, 7.96], [5.23, 6.67, 7.95], [11.99, -0.35, 7.86], [10.67, 2.06, 7.85], [9.3, 4.37, 7.95], [7.92, 6.7, 7.94], [3.89, -0.34, 7.92], [2.51, 2.01, 7.94], [1.2, 4.3, 7.94], [-0.17, 6.71, 7.94], [6.62, -0.33, 7.94], [5.27, 2.0, 7.94], [3.89, 4.31, 7.96], [2.54, 6.67, 7.94], [7.96, 0.44, 10.1], [6.67, 2.78, 10.1], [5.22, 5.07, 10.1], [3.8, 7.42, 10.1], [9.39, 2.9, 10.09], [7.92, 5.19, 10.09], [6.48, 7.49, 10.09], [2.47, 0.41, 10.02], [-0.1, 5.18, 10.06], [-1.56, 7.5, 10.07], [5.25, 0.38, 10.06], [3.9, 2.67, 10.09], [2.53, 5.08, 10.08], [1.18, 7.49, 10.06], [10.65, 0.62, 9.9]], "top_of_the_easiest_route_A": [[9.99, 3.34, 18.35], [12.06, 1.21, 18.32], [2.09, 4.08, 18.36], [14.12, -0.96, 18.36], [4.12, 1.94, 18.35], [5.0, 4.84, 18.37], [0.02, 6.22, 18.4], [6.19, -0.24, 18.4], [7.04, 2.65, 18.37], [7.91, 5.51, 18.37], [8.33, -2.35, 18.4], [9.15, 0.51, 18.36], [11.24, -1.65, 18.35], [8.7, 2.21, 19.55], [10.82, 0.04, 19.5], [11.66, 2.86, 19.5], [12.87, -2.19, 19.55], [2.87, 0.72, 19.5], [3.78, 3.61, 19.55], [9.57, 5.0, 19.54], [4.91, -1.5, 19.53], [5.77, 1.47, 19.54], [6.65, 4.33, 19.54], [1.76, 5.74, 19.53], [7.88, -0.61, 19.53], [4.61, 6.52, 19.54], [1.18, 5.91, 21.86], [5.34, -1.08, 21.86], [3.97, 1.2, 21.75], [2.53, 3.52, 21.76], [3.86, 5.81, 21.76], [8.02, -1.2, 21.86], [6.76, 1.18, 21.76], [5.32, 3.51, 21.74], [6.6, 5.89, 21.74], [10.68, -1.15, 21.75], [9.41, 1.17, 21.76], [8.02, 3.59, 21.74], [9.32, 6.0, 21.76], [13.42, -1.06, 21.76], [12.06, 1.21, 21.77], [10.7, 3.58, 21.75], [7.55, 7.27, 12.31], [9.52, 5.1, 12.31], [5.01, -1.38, 12.32], [0.76, 3.02, 12.32], [1.66, 5.81, 12.35], [7.94, -0.69, 12.3], [2.97, 0.86, 12.3], [3.74, 3.69, 12.3], [4.59, 6.54, 12.13], [10.87, 0.11, 12.23], [5.84, 1.52, 12.28], [6.64, 4.39, 12.3], [8.66, 2.23, 12.31], [-1.64, 6.78, 13.49], [0.39, 4.64, 13.51], [1.24, 7.5, 13.49], [2.47, 2.5, 13.46], [3.33, 5.36, 13.47], [9.6, -1.14, 13.44], [4.58, 0.29, 13.48], [5.39, 3.19, 13.46], [6.24, 6.08, 13.42], [12.5, -0.41, 13.43], [7.47, 0.98, 13.48], [8.3, 3.88, 13.48], [10.37, 1.74, 13.44], [7.91, 5.56, 14.68], [9.96, 3.4, 14.68], [0.0, 6.29, 14.68], [12.06, 1.25, 14.64], [2.08, 4.13, 14.69], [2.91, 7.02, 14.66], [3.32, -0.92, 14.67], [4.15, 1.97, 14.68], [4.98, 4.88, 14.65], [11.22, -1.63, 14.63], [6.24, -0.21, 14.67], [7.05, 2.68, 14.68], [9.15, 0.53, 14.65], [9.56, 5.07, 15.92], [11.64, 2.92, 15.9], [1.67, 5.81, 15.93], [2.9, 0.76, 15.9], [3.74, 3.65, 15.91], [4.58, 6.53, 15.9], [4.99, -1.41, 15.93], [5.81, 1.47, 15.92], [6.64, 4.36, 15.91], [12.89, -2.13, 15.9], [7.9, -0.69, 15.92], [8.72, 2.19, 15.91], [10.81, 0.03, 15.89], [8.31, 3.84, 17.16], [10.39, 1.69, 17.15], [0.42, 4.58, 17.17], [12.48, -0.46, 17.15], [2.48, 2.43, 17.16], [3.33, 5.32, 17.16], [9.15, 6.73, 17.17], [4.56, 0.26, 17.16], [5.38, 3.15, 17.15], [6.25, 6.04, 17.15], [6.65, -1.9, 17.2], [7.47, 0.98, 17.16], [9.56, -1.18, 17.15], [10.68, 0.42, 1.6], [9.36, 2.75, 1.55], [8.01, 5.08, 1.52], [6.64, 7.43, 1.55], [2.59, 0.37, 1.59], [1.27, 2.75, 1.59], [-0.08, 5.08, 1.53], [-1.46, 7.4, 1.53], [5.28, 0.38, 1.54], [3.95, 2.74, 1.56], [2.61, 5.1, 1.53], [1.24, 7.43, 1.52], [7.97, 0.41, 1.53], [6.64, 2.74, 1.52], [5.3, 5.1, 1.52], [3.94, 7.45, 1.54], [9.33, -0.4, 3.66], [7.99, 1.95, 3.65], [6.65, 4.28, 3.64], [5.29, 6.62, 3.66], [1.23, -0.42, 3.69], [-0.11, 1.95, 3.68], [-1.46, 4.29, 3.64], [-2.82, 6.62, 3.65], [3.94, -0.42, 3.66], [2.6, 1.93, 3.69], [1.25, 4.29, 3.67], [-0.11, 6.62, 3.64], [6.64, -0.41, 3.65], [5.3, 1.93, 3.65], [3.95, 4.28, 3.67], [2.59, 6.63, 3.64], [7.98, 0.38, 5.78], [6.65, 2.71, 5.82], [5.29, 5.04, 5.83], [3.93, 7.38, 5.8], [10.69, 0.35, 5.8], [9.35, 2.71, 5.82], [8.0, 5.03, 5.82], [6.64, 7.36, 5.83], [2.58, 0.33, 5.83], [1.24, 2.7, 5.83], [-0.11, 5.04, 5.81], [-1.47, 7.38, 5.81], [5.29, 0.35, 5.81], [3.96, 2.69, 5.83], [2.6, 5.04, 5.82], [1.24, 7.37, 5.82], [9.31, -0.43, 7.84], [8.02, 1.92, 7.93], [6.65, 4.24, 7.94], [5.23, 6.59, 7.94], [11.97, -0.47, 7.94], [10.71, 1.86, 7.92], [9.36, 4.24, 7.92], [8.01, 6.55, 7.91], [3.93, -0.47, 7.94], [2.59, 1.86, 7.92], [1.25, 4.23, 7.94], [-0.11, 6.59, 7.92], [6.64, -0.45, 7.92], [5.32, 1.88, 7.93], [3.94, 4.21, 7.96], [2.62, 6.55, 7.91], [7.92, 0.39, 10.06], [6.69, 2.7, 10.1], [5.26, 4.94, 10.1], [10.06, -0.83, 10.21], [9.47, 2.7, 10.08], [8.03, 4.99, 10.09], [6.7, 7.22, 10.03], [2.5, 0.22, 10.02], [1.3, 2.62, 10.01], [-0.06, 5.0, 10.08], [-1.51, 7.32, 10.08], [5.25, 0.25, 10.09], [3.98, 2.53, 10.09], [2.58, 4.88, 10.15], [1.36, 7.32, 10.06]]}, "run_times": ["search for forms and paths on the learned potential PET-MAD, 13 runs (95 to 187 atoms): 2 to 2,192 s each on 8 vCPUs (AMD EPYC, Intel Xeon).", "search for forms and paths on the learned potential PET-MAD, 2 runs (186 to 188 atoms): 2,070 to 9,602 s each on 16 vCPUs (AMD EPYC).", "force constants on the learned potential PET-MAD, from which DFT's optimiser starts, 11 runs (186 to 187 atoms): 55 to 260 s each on 8 vCPUs (AMD EPYC, Intel Xeon).", "r²SCAN relaxations of forms, paths and saddles in the DFT code, 12 runs (186 to 187 atoms): 20 to 135 s each on one H100.", "r²SCAN single point, with a search for lower electronic states, in the DFT code, 13 runs (186 to 187 atoms): 74 to 114 s each on one H100.", "PBEsol stresses of the perfect crystal, for its lattice, in the DFT code (2 atoms): 13 s on 16 vCPUs (AMD EPYC).", "PBEsol single point, with a search for lower electronic states, in the DFT code, 5 runs (186 to 187 atoms): 42 to 47 s each on one H100.", "RPBE stresses of the perfect crystal, for its lattice, in the DFT code (2 atoms): 13 s on 16 vCPUs (AMD EPYC).", "RPBE single point, with a search for lower electronic states, in the DFT code, 5 runs (186 to 187 atoms): 42 to 55 s each on one H100.", "r²SCAN single point, with a search for lower electronic states, in the DFT code (187 atoms): 119 s on one H200.", "PBEsol single point, with a search for lower electronic states, in the DFT code (187 atoms): 71 s on one H200.", "RPBE single point, with a search for lower electronic states, in the DFT code (187 atoms): 74 s on one H200.", "r²SCAN relaxations of forms, paths and saddles in the DFT code, 6 runs (95 to 96 atoms): 246 to 811 s each on 8 vCPUs (AMD EPYC 9755).", "r²SCAN single point, with a search for lower electronic states, in the DFT code, 6 runs (95 to 96 atoms): 584 to 1,860 s each on 8 vCPUs (AMD EPYC, AMD EPYC 9755).", "PBEsol single point, with a search for lower electronic states, in the DFT code, 4 runs (95 to 96 atoms): 355 to 724 s each on 8 vCPUs (AMD EPYC, AMD EPYC 9755).", "RPBE single point, with a search for lower electronic states, in the DFT code, 4 runs (95 to 96 atoms): 338 to 961 s each on 8 vCPUs (AMD EPYC, AMD EPYC 9755)."]}